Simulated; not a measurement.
{"material": "amorphous Sr₅₁Si₃₉Sc₁₀ oxynitride with 32% N", "family": "silicate, aluminate and oxynitride glasses", "design": {"Al": 0, "Mg": 0, "Sr": 51, "La": 0, "Y": 0, "Sc": 10, "Ta": 0, "Ti": 0, "nitrogen": 32}, "nominal_atomic_percent": {"Sr": 22.75, "Si": 17.4, "Sc": 4.46, "O": 37.66, "N": 17.72}, "method": "One small cell of this glass, which a learned potential quenched from the melt. r²SCAN in the DFT code relaxed the atoms without spin, in a cell whose volume the potential had set, and HSE06 was run on the result. A gap lies between a cell's highest filled and lowest empty levels at Γ, so tail and defect states count. The formation energy is from the elements' crystals and O₂ and N₂ molecules, with no correction. The quench is many orders of magnitude faster than any real melt's, and the glass has no hydrogen or pores, so a deposited film may be denser or lighter. This composition may crystallise, unmix or lose nitrogen when it is really melted.", "check_against_measurements": "None of these values has been checked against measurements.", "atoms_in_the_cell": {"N": 14, "O": 29, "Sc": 4, "Si": 13, "Sr": 18}, "shows_crystalline_order": false, "formation_energy_ev_per_atom": -2.528, "r2scan_gap_ev": 2.969, "hse06_gap_ev": 3.797, "relaxation": {"converged": true, "steps": 13, "energy_change_ev": -0.177, "largest_force_left_ev_per_angstrom": 0.033}, "structure_from_the_learned_potential": {"cubic_cell_side_angstrom": 10.595, "positions_angstrom": {"N": [[0.131, 7.334, 4.92], [5.49, 8.398, 6.706], [9.155, 0.402, 3.868], [4.724, 9.0, 9.336], [9.792, 2.503, 1.865], [3.033, 7.394, 5.453], [1.743, 8.707, 3.136], [5.723, 3.369, 7.686], [1.775, 1.301, 7.124], [4.258, 9.687, 4.232], [5.423, 0.457, 7.471], [5.871, 7.415, 4.457], [3.806, 9.967, 1.383], [4.607, 5.128, 3.124]], "O": [[7.296, 4.962, 2.146], [8.046, 8.914, 5.492], [6.765, 1.634, 9.549], [1.434, 9.527, 5.826], [3.593, 2.994, 9.489], [3.851, 5.281, 8.047], [5.535, 4.772, 10.05], [5.743, 7.934, 1.076], [7.564, 6.552, 6.59], [9.026, 10.431, 1.171], [0.37, 4.562, 0.259], [7.797, 1.687, 7.12], [8.323, 7.757, 2.832], [7.156, 4.048, 4.864], [7.265, 1.673, 2.306], [2.384, 0.788, 3.194], [1.253, 9.53, 8.535], [2.241, 3.785, 2.681], [1.237, 1.895, 0.048], [9.922, 10.409, 7.03], [9.643, 2.814, 9.626], [3.153, 3.773, 5.165], [10.266, 4.023, 5.507], [4.591, 2.518, 3.397], [8.742, 5.882, 9.631], [0.114, 7.193, 0.21], [3.107, 7.592, 0.265], [0.553, 5.874, 8.454], [7.354, 9.102, 8.552]], "Sc": [[8.449, 0.321, 5.785], [9.602, 8.804, 3.835], [6.002, 6.448, 2.593], [6.446, 3.427, 3.211]], "Si": [[6.853, 7.796, 5.791], [10.373, 5.856, 9.919], [6.334, 1.806, 7.979], [3.601, 3.873, 3.585], [1.628, 8.21, 4.804], [4.361, 8.65, 0.384], [3.048, 9.89, 3.011], [8.857, 1.115, 2.281], [10.559, 2.866, 0.415], [4.666, 4.058, 8.859], [5.78, 9.5, 8.072], [4.476, 8.283, 5.165], [0.996, 10.436, 7.139]], "Sr": [[2.765, 7.503, 8.384], [0.636, 2.249, 4.09], [3.791, 1.27, 5.523], [9.642, 7.857, 7.294], [1.122, 9.469, 0.666], [1.51, 5.39, 5.965], [6.261, 9.91, 2.76], [1.39, 3.303, 8.466], [9.058, 5.395, 3.867], [8.868, 0.551, 9.236], [2.111, 6.208, 1.922], [3.359, 2.052, 1.286], [5.125, 5.151, 5.837], [8.338, 8.025, 0.514], [8.383, 4.061, 6.978], [3.366, 0.603, 8.989], [6.269, 6.708, 8.89], [7.543, 3.622, 0.133]]}}, "structure_relaxed_by_dft": {"cubic_cell_side_angstrom": 10.595, "positions_angstrom": {"N": [[0.15, 7.417, 5.048], [5.512, 8.388, 6.679], [9.163, 0.456, 3.828], [4.72, 8.949, 9.307], [9.734, 2.516, 1.786], [3.058, 7.362, 5.463], [1.702, 8.697, 3.154], [5.795, 3.4, 7.736], [1.826, 1.306, 7.236], [4.249, 9.633, 4.18], [5.404, 0.469, 7.512], [5.913, 7.395, 4.397], [3.732, 9.957, 1.331], [4.489, 5.118, 3.14]], "O": [[7.236, 4.984, 2.214], [8.039, 8.947, 5.458], [6.833, 1.623, 9.553], [1.599, 9.605, 5.818], [3.69, 2.968, 9.556], [3.884, 5.265, 8.114], [5.568, 4.805, 10.105], [5.726, 7.963, 1.089], [7.613, 6.554, 6.523], [9.025, 10.44, 1.129], [0.359, 4.604, 0.257], [7.806, 1.65, 7.107], [8.535, 7.828, 2.801], [7.099, 3.97, 4.874], [7.229, 1.645, 2.285], [2.345, 0.758, 3.198], [1.221, 9.474, 8.519], [2.179, 3.76, 2.723], [1.258, 1.957, 0.045], [9.979, 10.403, 6.952], [9.673, 2.864, 9.559], [3.083, 3.757, 5.208], [10.211, 4.074, 5.43], [4.545, 2.519, 3.448], [8.712, 5.892, 9.638], [0.074, 7.229, 0.158], [3.104, 7.559, 0.273], [0.521, 5.867, 8.438], [7.364, 9.086, 8.56]], "Sc": [[8.479, 0.334, 5.755], [9.756, 8.869, 3.818], [5.851, 6.37, 2.517], [6.406, 3.4, 3.217]], "Si": [[6.867, 7.805, 5.75], [10.341, 5.872, 9.897], [6.359, 1.809, 7.998], [3.529, 3.84, 3.638], [1.669, 8.219, 4.851], [4.345, 8.639, 0.361], [3.017, 9.878, 2.988], [8.834, 1.126, 2.237], [10.552, 2.89, 0.372], [4.726, 4.057, 8.916], [5.794, 9.495, 8.063], [4.5, 8.238, 5.131], [1.054, 10.446, 7.144]], "Sr": [[2.801, 7.469, 8.362], [0.578, 2.277, 4.046], [3.717, 1.19, 5.527], [9.623, 7.9, 7.321], [1.132, 9.417, 0.641], [1.432, 5.39, 5.975], [6.297, 9.857, 2.789], [1.522, 3.335, 8.512], [8.882, 5.55, 4.001], [8.915, 0.579, 9.203], [2.079, 6.135, 1.884], [3.335, 2.044, 1.33], [5.095, 5.12, 5.853], [8.323, 8.076, 0.528], [8.403, 4.005, 6.976], [3.381, 0.588, 9.067], [6.298, 6.673, 8.849], [7.57, 3.626, 0.155]]}}, "run_times": ["a learned potential's quench at 7 K/ps in LAMMPS, 4 melts to a run, 4 runs (397 to 403 atoms): 4,090 to 4,182 s each on 4 vCPUs (AMD EPYC).", "a learned potential's quench of 6 small cells in LAMMPS (81 atoms): 199 s on 4 vCPUs (AMD EPYC).", "r²SCAN relaxation, 6 runs (78 to 83 atoms): 33 to 130 s each on 16 vCPUs (AMD EPYC, Intel Xeon).", "r²SCAN single point, 6 runs (78 to 83 atoms): 6 to 14 s each on 16 vCPUs (AMD EPYC, Intel Xeon).", "HSE06 single point, 6 runs (78 to 83 atoms): 15 to 28 s each on 16 vCPUs (AMD EPYC, Intel Xeon)."]}